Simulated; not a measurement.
{"formula": "RhPt2Al4", "space_group": "R-3m", "property": "Bader charges", "method": {"name": "r²SCAN, with Bader's analysis of the density", "program": "our DFT code", "known_error": "In our tests on over 100 crystals, our DFT code's and VASP's mean charges of an element differed by 0.01 e in the median, and by about 0.3 e at most, in perchlorates, where our DFT code's match a calculation with all the electrons."}, "notes": ["A Bader charge is not an oxidation state: in a salt it's usually smaller, and in an alloy it also counts how the atoms share the space.", "Our own script averages the atoms' charges, and gives any maximum of the density on a bond between two like atoms of a non-metal or metalloid to those atoms.", "Electrons between the atoms, as in an electride, count as an atom's unless the density has a maximum there.", "The values leave out spin–orbit coupling."], "structure": {"cell": {"a": 4.22, "c": 20.546}, "sites": [["Rh", "3a", 0, 0, 0], ["Pt", "6c", 0, 0, 0.2509], ["Al", "6c", 0, 0, 0.1285], ["Al", "6c", 0, 0, 0.3791]], "relaxed_in": "r²SCAN", "starting_structure": "a guess, made by putting other elements into another crystal's structure, and relaxing or resizing it with learned potentials"}, "values": {"mean_charges_e": {"Rh": -1.56, "Pt": -3.4, "Al": 2.09}, "mean_basin_volumes_Å3": {"Rh": 19.7, "Pt": 31.6, "Al": 5.7}}, "ground_state": {"method": "r²SCAN", "program": "our DFT code", "energy_above_hull_meV_per_atom": 0, "magnetic_order": "none"}, "run_times": {"this_property": ["Our DFT code, r²SCAN single point with Bader charges (7 atoms, 864 k-points): 22 s on 4 vCPUs (AMD EPYC)."]}}